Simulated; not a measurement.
{"solid": "ScZn", "about": "A crystal that was tested as a rival to conductors in their atomic layer deposition. It may be unstable, or no solid at these temperatures. It was relaxed from a database's structure, with no shaking. No other forms were searched, so this needn't be the lowest or the usual one.", "method": "Plane-wave PAW DFT, with no Hubbard U or spin–orbit coupling. rev-vdW-DF2 made the structures, and the other functionals are single points on those. Each energy had a search for lower electronic states, and is extrapolated to no smearing. optB88-vdW is close kin to rev-vdW-DF2, so their agreement shows little, and RPBE has no dispersion, which leaves layered and molecular crystals strained or unbound. Every functional's thermal terms come from rev-vdW-DF2's harmonic phonons (by phonopy), at a fixed volume, with no electronic, magnetic or configurational entropy. Melting, sublimation and other changes of phase are ignored.", "lab_check": "This sort of solid hasn't been checked against measurements here.", "formation_in_eV_an_atom": {"from": "solid Sc and solid Zn", "static_energy": {"rev-vdW-DF2": -0.402, "r²SCAN+rVV10": -0.42, "optB88-vdW": -0.415, "RPBE": -0.368}, "agreement_on_that": "The methods agree on the sign, and range over 0.05 eV an atom, or 13% of their mean.", "enthalpy_at_298_K": {"rev-vdW-DF2": -0.401, "r²SCAN+rVV10": -0.419, "optB88-vdW": -0.414, "RPBE": -0.368}, "free_energy_at_200_°C": {"rev-vdW-DF2": -0.389, "r²SCAN+rVV10": -0.407, "optB88-vdW": -0.402, "RPBE": -0.355}, "free_energy_at_300_°C": {"rev-vdW-DF2": -0.386, "r²SCAN+rVV10": -0.404, "optB88-vdW": -0.399, "RPBE": -0.352}, "free_energy_at_400_°C": {"rev-vdW-DF2": -0.383, "r²SCAN+rVV10": -0.401, "optB88-vdW": -0.396, "RPBE": -0.35}}, "in_rev-vdW-DF2": {"space_group": "Pm-3m (221)", "volume_in_Å³_an_atom": 18.41, "shortest_distances_in_Å": {"Sc–Sc": 3.327, "Sc–Zn": 2.881, "Zn–Zn": 3.327}, "structure": {"cell": {"a_Å": 3.327, "b_Å": 3.327, "c_Å": 3.327, "alpha": 90.0, "beta": 90.0, "gamma": 90.0}, "fractional_positions": "Sc 0.0000 0.0000 0.0000; Zn 0.5000 0.5000 0.5000"}, "phonons": {"atoms_in_the_supercell": 24, "highest_in_cm⁻¹_with_no_LO–TO_splitting": 242, "zero_point_energy_in_eV_an_atom": 0.028, "entropy_at_298_K_in_J/K_a_mole_of_formula_units": 71.3}}, "doubts": ["Some of these results are doubtful; see the notes after them."], "notes_on_the_results": {"doubts": ["r²SCAN+rVV10's value counts from a magnetic state of Sc, which has no moment in rev-vdW-DF2."]}, "run_times": ["rev-vdW-DF2 relaxation of a crystal (2 atoms): 5 s on 16 vCPUs (AMD EPYC).", "rev-vdW-DF2 single point, with a search for lower electronic states (2 atoms): 10 s on 16 vCPUs (AMD EPYC).", "r²SCAN+rVV10 single point, with a search for lower electronic states (2 atoms): 21 s on 16 vCPUs (AMD EPYC).", "optB88-vdW single point, with a search for lower electronic states (2 atoms): 9 s on 16 vCPUs (AMD EPYC).", "RPBE single point, with a search for lower electronic states (2 atoms): 8 s on 16 vCPUs (AMD EPYC).", "rev-vdW-DF2 forces for phonopy's finite displacements, in the DFT code (24 atoms): 27 s on 16 vCPUs (AMD EPYC)."]}